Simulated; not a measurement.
{"formula": "CaPd2P", "space_group": "Pnma", "property": "plasma frequency and Fermi velocity", "method": {"name": "r²SCAN", "program": "The DFT code and BoltzTraP2 26.3.1", "known_error": "In our tests on 28 metals, its plasma frequencies missed the measured ones by 13% in the median and were mostly too high, most of all in the magnets Fe and FeSn, at 1.7 and 2.6 times the measured."}, "notes": ["BoltzTraP2 interpolated the bands from 882 irreducible k-points. The sums over the Fermi surface are at 300 K, without spin–orbit coupling. The plasma frequency is Drude's, unscreened. All electrons are taken to have one mean free path λ, which isn't calculated. Correlations that make electrons heavier are left out."], "structure": {"cell": {"a": 7.381, "b": 6.888, "c": 5.435}, "sites": [["Ca", "4c", 0.0221, 0.25, 0.1264], ["Pd", "8d", 0.1716, 0.0502, 0.5953], ["P", "4c", 0.3675, 0.25, 0.8657]], "relaxed_in": "r²SCAN", "starting_structure": "a guess, made by putting other elements into a known structure and scaling its cell"}, "values": {"plasma_frequency_eV": 2.44, "rms_fermi_velocity_1e5_m_per_s": 3.19, "resistivity_times_mean_free_path_1e-16_ohm_m2": 28.3, "lowest_plasma_frequency_eV": 1.62, "highest_plasma_frequency_eV": 3.19, "resistivity_times_mean_free_path_along_best_axis_1e-16_ohm_m2": 18.3, "resistivity_times_mean_free_path_along_worst_axis_1e-16_ohm_m2": 52.6}, "ground_state": {"method": "r²SCAN", "program": "dft", "energy_above_hull_meV_per_atom": 35, "magnetic_order": "none"}, "notes_on_the_results": {"notes": ["The plasma frequency is 3.19 eV along b, 2.26 along a and 1.62 along c, with a root mean square of 2.44. On their own k-mesh, these sums have 0.39 states per eV and atom at the Fermi level.", "The resistivity times λ is 18.3 × 10⁻¹⁶ Ω m² along b, 31.0 along a and 52.6 along c, with a harmonic mean of 28.3."]}, "run_times": {"this_property": ["r²SCAN single point with band energies, 8 runs (16 atoms, 160 k-points): from 23 s (bands at 320 k-points) to 48 s (bands at 441 k-points) on 16 vCPUs, summing to 4.7 min.", "BoltzTraP2, band interpolation and Boltzmann transport, 4 runs (16 atoms): from 3 s (8 bands, 60 irreducible k-points) to 7 s (7 bands, 882 irreducible k-points) on 4 vCPUs (AMD EPYC), summing to 16 s.", "Together these used 76 vCPU-minutes."]}}